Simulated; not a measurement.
{"series": "Adsorption of the dimethylaminosilanes on bare Cu₂O(111)", "what_changes": "the number of amino groups", "about": "These values are gathered from the members' own records, and the series may have further members that aren't given here. A pair of members is compared in the methods that have both. The methods disagree on it if two put it in opposite orders, each by more than any stated margin, and it's otherwise too close to tell if one is within that margin. Signs are counted likewise. A percentage is null where the mean size is within the margin. Agreement between methods doesn't show that they're right.", "quantities": [{"quantity": "adsorption energy, in eV", "methods_and_checks": ["Plane-wave PAW DFT, with one adsorbate in a periodic slab's cell. A learned potential proposed the poses, r²SCAN+rVV10 relaxed the best, and the other functionals took its lowest structure, which they relaxed again on metals and left as it was elsewhere, so another form may be lower in them. Each value is for the lowest structure found in which the adsorbate stays whole, counted from the clean slab and the free adsorbate, and is negative for binding. A member that reacted in every start, or in effect in its lowest structure, is missing. Reactions weren't searched for and no barrier was calculated, so a member with no remark on a lower product may be only metastable too. Members can also differ in their cell, as each one's coverage shows, and unlike surfaces in their slab's thickness and in how fully they're ended."], "members": [{"member": "SiH4", "note": "0.8 per nm²; H bonded to the surface's Cu at 1.54 Å; counted from a metastable form of the clean slab; its class is unchecked against measurements; its own record has a doubt. ", "r²SCAN+rVV10": -0.82, "rev-vdW-DF2": -0.68, "RPBE-D3": -0.85, "HSE06-D3": -0.9, "ωB97M-V": -0.79}, {"member": "SiH3(NMe2)", "note": "0.8 per nm²; N bonded to the surface's Cu at 1.95 Å; counted from another form of the clean slab, 0.11 eV below its first in r²SCAN+rVV10; the search also met a lower product of a reaction, at -2.84 eV in r²SCAN+rVV10; its class is unchecked against measurements", "r²SCAN+rVV10": -1.67, "rev-vdW-DF2": -1.45, "RPBE-D3": -1.79, "HSE06-D3": -1.79, "ωB97M-V": -1.78}, {"member": "SiH(NMe2)3", "note": "0.8 per nm²; N bonded to the surface's Cu at 1.96 Å; counted from another form of the clean slab, 0.12 eV below its first in r²SCAN+rVV10; the search also met a lower product of a reaction, at -2.85 eV in r²SCAN+rVV10; its class is unchecked against measurements", "r²SCAN+rVV10": -1.72, "rev-vdW-DF2": -1.4, "RPBE-D3": -1.9, "HSE06-D3": -1.85, "ωB97M-V": -1.84}], "agreement": {"margin": 0.05, "all methods": {"on_each_member's_sign": {"agree": 3, "disagree": 0}, "on_each_pair's_order": {"agree": 2, "disagree": 0, "too_close_to_tell": 1}}, "rev-vdW-DF2 against r²SCAN+rVV10": {"on_each_member's_sign": {"agree": 3, "disagree": 0}, "on_each_pair's_order": {"agree": 2, "disagree": 0, "too_close_to_tell": 1}, "mean_difference": 0.227, "mean_absolute_difference_as_percent_of_the_mean_size": 16.2, "mean_absolute_difference_in_changes_between_members_as_percent_of_their_mean_size": 20.0}, "RPBE-D3 against r²SCAN+rVV10": {"on_each_member's_sign": {"agree": 3, "disagree": 0}, "on_each_pair's_order": {"agree": 2, "disagree": 0, "too_close_to_tell": 1}, "mean_difference": -0.11, "mean_absolute_difference_as_percent_of_the_mean_size": 7.8, "mean_absolute_difference_in_changes_between_members_as_percent_of_their_mean_size": 16.7}, "HSE06-D3 against r²SCAN+rVV10": {"on_each_member's_sign": {"agree": 3, "disagree": 0}, "on_each_pair's_order": {"agree": 2, "disagree": 0, "too_close_to_tell": 1}, "mean_difference": -0.11, "mean_absolute_difference_as_percent_of_the_mean_size": 7.8, "mean_absolute_difference_in_changes_between_members_as_percent_of_their_mean_size": 5.6}, "ωB97M-V against r²SCAN+rVV10": {"on_each_member's_sign": {"agree": 3, "disagree": 0}, "on_each_pair's_order": {"agree": 2, "disagree": 0, "too_close_to_tell": 1}, "mean_difference": -0.0667, "mean_absolute_difference_as_percent_of_the_mean_size": 6.2, "mean_absolute_difference_in_changes_between_members_as_percent_of_their_mean_size": 16.7}}}]}